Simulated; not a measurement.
{"property": "how strain changes a point defect's energies", "host": "α-Al2O3", "formula": "Al2O3", "defect": "C on a site of Al", "symbol": "C_Al", "method": "Plane-wave PAW DFT, in a supercell of 190 sites with one k-point away from Γ, Gaussian smearing of 0.01 eV and no symmetry, at 0 K and without vibrations, dispersion or spin–orbit coupling. Each charge starts from its own lowest site, structure and spin, which a search of many sites, rebonded shapes and random moves had found in r²SCAN and HSE06, without strain and with an older build. HSE06 relaxed the atoms to 0.005 eV/Å without strain, and to 0.01 at each strain of the series. DD-r²SCAN and r²SCAN each moved the atoms again, without strain. Each method has its own lattice and elastic constants, and its cutoff's middle is 510 eV in HSE06, 570 eV in DD-r²SCAN and 570 eV in r²SCAN. DD-r²SCAN is a dielectric-dependent global hybrid on r²SCAN, whose 32.2% of exact exchange is the inverse of r²SCAN's optical permittivity. G₀W₀ gives only the slope of the host's gap, on r²SCAN's orbitals and lattice and among 4×4×4 k-points. Each relaxed cell was searched for lower electronic states, with an open shell's net spin held. A strained one starts from the unstrained structure and magnetic order, so another form may come lower under strain. Dipoles come from the stress less the perfect supercell's, averaged over the defect's own symmetry. Charged formation energies have Kumagai and Oba's correction, with r²SCAN's static permittivity and its slope in the strain. Their dipoles take the band edge's own slope, in place of the program's estimated offset.", "known_error": "Against measurements, and as a share of their mean size, HSE06 missed the volumes of 12 dopants in Si, Ge, GaAs and diamond by 20% on average, the pressure shifts of 16 levels in Si, Ge, GaAs and InP by 19%, and the traceless dipoles of 6 defects in Si and diamond by 26%, with every clear sign right. Most of those levels' shifts are largely the band's own. No other host was checked, and so no oxide or nitride.", "definitions": "Strain and stress are positive in tension. The conventional cell's a lies along x and its b in the plane of x and y, and tensors are listed as xx, yy, zz, yz, xz and xy. The elastic dipole is minus the formation energy's slope in the strain, with the atoms' chemical potentials fixed. The relaxation volume is that energy's slope in the pressure, where 1 Å³ is 6.24 meV/GPa. It's the crystal's change of volume at a fixed number of sites. An atom's listed neighbours are only its nearest, and may leave out bonds that are over about a tenth longer. A charged defect's values depend on where its electrons go, and have the Fermi level tied to the valence band's top unless they name the conduction band. Where a strain splits either edge, dipoles and slopes take its mean, while the series takes the highest valence state and the lowest conduction one. Under biaxial strain the crystal is a film on the named plane with a free face, and under uniaxial stress a bar along the named direction with free sides, both by linear elasticity. The values hold only for the printed form and its copies under the host's symmetry. Any form on an unlike site or along an unlike bond wasn't strained, though it can lie close in energy and have slopes of the other sign.", "notes": ["By the search it can also take the charge -3, +2 and +3, at which it wasn't strained.", "All the methods share a supercell and k-point that needn't have the host's symmetry. Where an unpaired electron has nearly equal orbitals to choose from, that can pick one or turn the dipole."], "host_crystal": {"space_group": "R-3c", "a_b_c_Å": {"HSE06": [4.753, 4.753, 12.98], "DD-r²SCAN": [4.719, 4.719, 12.89], "r²SCAN": [4.759, 4.759, 12.996]}, "volume_per_atom_Å3": {"HSE06": 8.46, "DD-r²SCAN": 8.29, "r²SCAN": 8.5}, "bulk_modulus_GPa": {"HSE06": 258, "DD-r²SCAN": 277, "r²SCAN": 255}, "elastic_constants_in_HSE06_GPa": {"C11": 500, "C12": 166, "C13": 121, "C14": 21, "C24": -21, "C33": 503, "C44": 150, "C56": 21, "C66": 167}, "band_gap_eV": {"HSE06": 8.17, "DD-r²SCAN": 10.51, "r²SCAN": 7.15}, "gap_under_pressure_meV_per_GPa": {"HSE06": 51.3, "DD-r²SCAN": 50.2, "r²SCAN": 49.6, "G₀W₀": 56.8}, "dipole_to_add_per_unit_charge_for_the_conduction_band_in_HSE06_eV": [17.6, 17.6, 5.3, 0.0, 0.0, 0.0]}, "states": [{"charge": 1, "net_spin_μB": 0, "structure_in_HSE06": {"point_group_within_0.1_Å": "3", "in_words": "One C lies between the sites, with 3 O at 1.29 Å. A site of Al, which in the perfect crystal has 6 neighbours at a mean 1.91 Å, is empty, with 3 O at 1.57 Å and 3 O at 2.11 Å from its middle. The host's other largest moves are O by 0.38 Å, O by 0.38 Å and O by 0.38 Å.", "nearest_atoms_Å": ["C 0.00 0.00 0.43", "O -0.64 1.12 0.46", "O -0.65 -1.11 0.46", "O 1.29 -0.01 0.46", "O 0.79 -1.33 -1.87", "O -1.55 -0.01 -1.87", "O 0.76 1.35 -1.87"]}, "Bader_charges_and_volumes_in_HSE06": "C +2.40 e and 2.5 Å³; the perfect host's Al +2.59 e and 3.1 Å³; the perfect host's O -1.72 e and 12.0 Å³", "elastic_dipole_eV": {"HSE06": [-2.9, -2.9, 15.6, 0.0, 0.0, 0.0], "DD-r²SCAN": [-3.4, -3.4, 15.7, 0.0, 0.0, 0.0], "r²SCAN": [-2.9, -2.9, 15.4, 0.0, 0.0, 0.0]}, "relaxation_volume_Å3": {"HSE06": 2.3, "DD-r²SCAN": 1.9, "r²SCAN": 2.3}, "relaxation_volume_with_the_Fermi_level_at_the_conduction_band_Å3": {"HSE06": 10.5, "DD-r²SCAN": 10.0, "r²SCAN": 10.2}, "slopes_of_the_formation_energy": {"meV_per_%_of_biaxial_strain": {"(0 0 1)": {"HSE06": 133, "DD-r²SCAN": 145, "r²SCAN": 132}}, "meV_per_%_of_strain_under_uniaxial_stress": {"[1 0 0]": {"HSE06": 47, "DD-r²SCAN": 51, "r²SCAN": 46}}}}, {"charge": 0, "net_spin_μB": 1, "structure_in_HSE06": {"point_group_within_0.04_Å": "3", "in_words": "One C has 3 O at 1.39 Å, and lies 0.67 Å from a site of Al, which in the perfect crystal has 6 neighbours at a mean 1.91 Å. The largest moments, in μB, are 0.58 on C.", "nearest_atoms_Å": ["C 0.00 0.00 0.00", "O 0.63 1.22 0.25", "O -1.37 -0.07 0.25", "O 0.74 -1.15 0.25"]}, "Bader_charges_and_volumes_in_HSE06": "C +1.66 e and 4.3 Å³", "elastic_dipole_eV": {"HSE06": [-5.4, -5.4, 9.1, 0.0, 0.0, 0.0], "DD-r²SCAN": [-5.9, -5.9, 9.0, 0.0, 0.0, 0.0], "r²SCAN": [-5.4, -5.4, 8.9, 0.0, 0.0, 0.0]}, "relaxation_volume_Å3": {"HSE06": -0.1, "DD-r²SCAN": -0.3, "r²SCAN": -0.2}, "slopes_of_the_formation_energy": {"meV_per_%_of_biaxial_strain": {"(0 0 1)": {"HSE06": 151, "DD-r²SCAN": 161, "r²SCAN": 150}}, "meV_per_%_of_strain_under_uniaxial_stress": {"[1 0 0]": {"HSE06": 53, "DD-r²SCAN": 57, "r²SCAN": 53}}}}, {"charge": -1, "net_spin_μB": 0, "structure_in_HSE06": {"point_group_within_0.1_Å": "3", "in_words": "One C lies between the sites, with 3 O at 1.48 Å and 1 Al at 2.09 Å. A site of Al, which in the perfect crystal has 6 neighbours at a mean 1.91 Å, is empty, with 3 O at 1.70 Å and 3 O at 2.12 Å from its middle. The host's other largest moves are Al by 0.31 Å.", "nearest_atoms_Å": ["C 0.00 0.00 0.72", "O 0.64 1.25 0.25", "O -1.40 -0.07 0.25", "O 0.76 -1.18 0.25", "Al 0.00 0.00 2.81", "O -0.78 1.33 -2.17", "O -0.76 -1.34 -2.17", "O 1.54 0.01 -2.17"]}, "Bader_charges_and_volumes_in_HSE06": "C +0.84 e and 5.4 Å³", "elastic_dipole_eV": {"HSE06": [3.5, 3.5, 1.6, 0.0, 0.0, 0.0], "DD-r²SCAN": [3.4, 3.4, 1.1, 0.0, 0.0, 0.0], "r²SCAN": [3.6, 3.6, 1.1, 0.0, 0.0, 0.0]}, "relaxation_volume_Å3": {"HSE06": 1.7, "DD-r²SCAN": 1.5, "r²SCAN": 1.7}, "relaxation_volume_with_the_Fermi_level_at_the_conduction_band_Å3": {"HSE06": -6.5, "DD-r²SCAN": -6.5, "r²SCAN": -6.3}, "slopes_of_the_formation_energy": {"meV_per_%_of_biaxial_strain": {"(0 0 1)": {"HSE06": -62, "DD-r²SCAN": -63, "r²SCAN": -67}}, "meV_per_%_of_strain_under_uniaxial_stress": {"[1 0 0]": {"HSE06": -22, "DD-r²SCAN": -22, "r²SCAN": -23}}}}], "levels": [{"transition": "(+1/0)", "above_the_valence_band_eV": {"HSE06": 4.74, "DD-r²SCAN": 5.6, "r²SCAN": 3.8}, "growth_of_its_distance_from_the_valence_band_meV_per_GPa": {"HSE06": -15, "DD-r²SCAN": -14, "r²SCAN": -15}, "growth_of_its_distance_from_the_conduction_band_meV_per_GPa": {"HSE06": 67, "DD-r²SCAN": 64, "r²SCAN": 65}}, {"transition": "(0/-1)", "above_the_valence_band_eV": {"HSE06": 5.04, "DD-r²SCAN": 6.39, "r²SCAN": 4.28}, "growth_of_its_distance_from_the_valence_band_meV_per_GPa": {"HSE06": 12, "DD-r²SCAN": 12, "r²SCAN": 12}, "growth_of_its_distance_from_the_conduction_band_meV_per_GPa": {"HSE06": 40, "DD-r²SCAN": 39, "r²SCAN": 38}}], "agreement_of_the_methods": "Each of the defect's volumes and slopes has 3 methods. Of the 14 that aren't close to zero, they agree on every sign, and their range is a median 7% of the largest size. They agree on the order of the charges' volumes.", "series_in_HSE06": {"hydrostatic_pressure": {"volume_change_%": [-1.5, 0.0, 1.5], "pressure_GPa": [3.99, 0.0, -3.74], "band_gap_eV": [8.369, 8.17, 7.973], "charge_+1": {"change_in_formation_energy_meV": [52, 0, -62], "the_same_at_the_conduction_band_meV": [251, 0, -259], "mean_distance_from_C_to_its_3_nearest_O_Å": [1.288, 1.289, 1.29]}, "charge_0": {"change_in_formation_energy_meV": [-8, 0, -1], "mean_distance_from_C_to_its_3_nearest_O_Å": [1.391, 1.393, 1.395]}, "charge_-1": {"change_in_formation_energy_meV": [36, 0, -47], "mean_distance_from_C_to_its_3_nearest_O_Å": [1.476, 1.479, 1.482]}, "(+1/0)_above_the_valence_band_eV": [4.682, 4.741, 4.802], "(0/-1)_above_the_valence_band_eV": [5.081, 5.037, 4.992]}, "biaxial_strain_on_(0 0 1)": {"strain_%": [-2.0, -1.0, 0.0, 1.0, 2.0], "stress_GPa": [-13.01, -6.29, 0.0, 5.88, 11.37], "volume_change_per_unit_strain": 1.52, "band_gap_eV": [8.594, 8.408, 8.17, 7.843, 7.519], "rise_of_the_valence_top_beyond_its_mean_slope_meV": [222, 88, 0, -2, -6], "charge_+1": {"change_in_formation_energy_meV": [-81, -54, 0, 119, 214], "the_same_at_the_conduction_band_meV": [343, 184, 0, -208, -437], "mean_distance_from_C_to_its_3_nearest_O_Å": [1.285, 1.287, 1.289, 1.291, 1.293]}, "charge_0": {"change_in_formation_energy_meV": [-340, -161, 0, 142, 264], "mean_distance_from_C_to_its_3_nearest_O_Å": [1.383, 1.388, 1.393, 1.397, 1.401]}, "charge_-1": {"change_in_formation_energy_meV": [-138, -37, 0, -67, -149], "mean_distance_from_C_to_its_3_nearest_O_Å": [1.467, 1.473, 1.479, 1.485, 1.491]}, "(+1/0)_above_the_valence_band_eV": [4.482, 4.634, 4.741, 4.764, 4.792], "(0/-1)_above_the_valence_band_eV": [5.24, 5.161, 5.037, 4.829, 4.625], "notes": ["At +2%, the two levels of the charge 0 are in reverse order, so it isn't stable at any Fermi level there."]}, "uniaxial_stress_along_[1 0 0]": {"strain_%": [-1.0, 0.0, 1.0], "stress_GPa": [-4.3, 0.0, 4.23], "volume_change_per_unit_strain": 0.53, "band_gap_eV": [8.242, 8.17, 8.053], "rise_of_the_valence_top_beyond_its_mean_slope_meV": [40, 0, 0], "charge_+1": {"change_in_formation_energy_meV": [-10, 0, 41], "the_same_at_the_conduction_band_meV": [62, 0, -76], "mean_distance_from_C_to_its_3_nearest_O_Å": [1.289, 1.289, 1.29]}, "charge_0": {"change_in_formation_energy_meV": [-57, 0, 49], "mean_distance_from_C_to_its_3_nearest_O_Å": [1.391, 1.393, 1.394]}, "charge_-1": {"change_in_formation_energy_meV": [-23, 0, -25], "mean_distance_from_C_to_its_3_nearest_O_Å": [1.477, 1.479, 1.481]}, "(+1/0)_above_the_valence_band_eV": [4.695, 4.741, 4.75], "(0/-1)_above_the_valence_band_eV": [5.071, 5.037, 4.963]}}, "run_times": ["HSE06 relaxation and search for lower states of the perfect supercell, in the DFT code (190 atoms): 35 s on one H200.", "HSE06 relaxation and search for lower states, in the DFT code (190 atoms): 25 s on one H100.", "HSE06 relaxations and searches for lower states under strain of the perfect supercell, in the DFT code (190 atoms): 43 s on one H100.", "HSE06 relaxations and searches for lower states under strain of the perfect supercell, in the DFT code, 2 runs (190 atoms): 41 to 74 s each on one H200.", "HSE06 relaxations and searches for lower states under strain, in the DFT code, 2 runs (190 atoms): 136 to 160 s each on one H200.", "HSE06 relaxation and search for lower states, in the DFT code, 2 runs (190 atoms): 23 to 26 s each on one H200.", "HSE06 relaxations and searches for lower states under strain, in the DFT code (190 atoms): 156 s on one H100.", "DD-r²SCAN relaxation and search for lower states of the perfect supercell, in the DFT code (190 atoms): 36 s on one H200.", "DD-r²SCAN relaxation and search for lower states, in the DFT code, 2 runs (190 atoms): 35 to 48 s each on one H100.", "DD-r²SCAN relaxation and search for lower states, in the DFT code (190 atoms): 32 s on one H200.", "r²SCAN relaxation and search for lower states of the perfect supercell, in the DFT code (190 atoms): 118 s on 8 vCPUs (AMD EPYC).", "r²SCAN relaxation and search for lower states, in the DFT code, 3 runs (190 atoms): 98 to 207 s each on 8 vCPUs (AMD EPYC)."]}